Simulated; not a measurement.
{"formula": "CaAlSiN3", "space_group": "P2_1", "property": "elastic stiffness", "method": {"name": "r²SCAN, from the stresses under strains of about 1% with the atoms relaxed, at 0 K", "program": "dft", "known_error": "In our tests of r²SCAN on semiconductors and insulators without moments, the bulk modulus was typically 6% from the measured one (167 crystals), and the shear modulus 4%, mostly too high (57)."}, "notes": ["The constants are the independent ones, in Voigt's notation, with x along a and y in the plane of a and b.", "The first three moduli are a polycrystal's, as Hill's means of Reuss's and Voigt's bounds, and they give the sound speeds and the Debye temperature. The hydrostatic bulk modulus is a single crystal's, in the limit of zero pressure. The minimum conductivity is Cahill's estimate of what vibrations alone would carry in the same solid fully disordered, at high temperature, and isn't the crystal's.", "An elastically stable crystal can still have unstable vibrations.", "The remaining notes are on the crystal's structure and ground state.", "The gap in r²SCAN is typically 20 to 30% too narrow, by our tests."], "values": {"bulk_modulus_GPa": 182, "shear_modulus_GPa": 101, "young_modulus_GPa": 256, "poisson_ratio": 0.27, "elastically_stable": true, "elastic_constants_GPa": {"C11": 312, "C12": 107, "C13": 128, "C22": 355, "C23": 76.1, "C33": 352, "C44": 91.4, "C55": 72.5, "C66": 120, "C15": 6.5, "C25": -4.2, "C35": 1.3, "C46": -8.7}, "density_g_per_cm3": 3.25, "hydrostatic_bulk_modulus_GPa": 182, "bulk_modulus_bounds_GPa": [182, 182], "shear_modulus_bounds_GPa": [98.3, 104], "universal_anisotropy_index": 0.29, "bulk_over_shear_modulus": 1.8, "young_moduli_along_x_y_z_GPa": [247, 314, 297], "linear_compressibilities_along_x_y_z_per_TPa": [1.84, 1.89, 1.77], "longitudinal_sound_speed_km_per_s": 9.88, "transverse_sound_speed_km_per_s": 5.58, "mean_sound_speed_km_per_s": 6.21, "debye_temperature_K": 814, "minimum_lattice_thermal_conductivity_W_per_m_K": 2.3}, "measured": ["Measured on CaAlSiN3 (Cmc21): density 3.26 g/cm³ (Eu2+-activated phosphor)."], "structure": {"cell": {"a": 5.648, "b": 5.043, "c": 5.662, "beta": 119.6}, "sites": [["Ca", "2a", 0.1905, 0, 0.0059], ["Al", "2a", 0.1683, 0.4686, 0.6528], ["Si", "2a", 0.4833, 0.9722, 0.6499], ["N", "2a", 0.1739, 0.1059, 0.5836], ["N", "2a", 0.2604, 0.5061, 0.0166], ["N", "2a", 0.4213, 0.6305, 0.5672]], "relaxed_in": "r²SCAN", "starting_structure": "a guess, made by putting other elements into another crystal's structure, and relaxing or resizing it with learned potentials"}, "ground_state": {"method": "r²SCAN", "program": "dft", "energy_above_hull_meV_per_atom": 0, "magnetic_order": "none"}, "run_times": {"this_property": ["r²SCAN relaxation in a fixed cell for the elastic constants, 9 runs (12 atoms, 120 k-points): from 7 s (4 steps) to 13 s (5 steps) on 16 vCPUs (AMD EPYC), summing to 93 s."]}}